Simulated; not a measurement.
{"subject": "Segregation of W to the Σ3 (111)[1-10] symmetric tilt boundary of Ir (fcc)", "series": ["Guests at the Σ3 (111)[1-10] symmetric tilt boundary of Ir (fcc), in which the guest changes", "W at the grain boundaries of Ir (fcc), in which the boundary changes", "W at the Σ3 (111)[1-10] symmetric tilt boundary of fcc metals, in which the host changes"], "method": "Plane-wave PAW r²SCAN, at a cutoff of 570 eV, with no spin–orbit coupling, zero-point energy or entropy. The periodic cell has 144 sites and one guest for every 0.77 nm² of the boundary, 9.4 Å from its images. Its size is fixed, and its second boundary, whose atoms are held, is 13.3 Å away. The learned potential PET-MAD proposed forms at the boundary from 15 starts. r²SCAN relaxed 2 of those forms, mostly the likeliest to be lowest. The perfect crystal, in a cell of 108 sites, was searched likewise. The starts had the guest both on sites and in holes, and an atom that it replaces goes to the perfect crystal. A guest beside a vacancy wasn't tried, and a large one may lie lower there. Relaxations ran to 0.015 eV/Å, looser than the program's default, on 6 k-points with a Gaussian smearing of 0.25 eV. Each energy is a single point on 30 k-points, at a smearing of 0.15 eV, with a search for lower electronic states, extrapolated to no smearing. In those the program solves a few k-points and interpolates to the rest, which isn't its default, and the search's trials take a coarser mesh. The other cells' meshes are about as dense. The other methods are such single points on r²SCAN's lowest structures, scaled to their own volume of Ir: PBEsol (330 eV, lengths × 0.9959) and RPBE (330 eV, lengths × 1.011). Neighbours are an element's atoms up to 1.25 times as far as its nearest. A segregation energy is a form's energy less that of the guest's lowest form in the perfect crystal, so a negative one means that the boundary binds it. Whether the guest would dissolve or precipitate isn't tested.", "known_errors": "In our tests on 14 cases in metals, twice the area moved the lowest segregation energy by 0.04 eV on average (6% of the mean size, and at most 0.20 eV), and the change in the work of separation by 0.05 eV on average (5% of the mean size, and at most 0.39 eV). Harder searches on other potentials found a form over 0.05 eV lower, in the bulk or at the boundary, in none of 40 random cases, and on the faces in 1 of 40.", "lab_check": "This sort missed its lab check, of segregation energies in metals. Differences between guests' enthalpies in one metal were off by 0.43 eV, or 139% of their measured size. The median of three of our higher-energy boundaries stood for a polycrystal. Ours is the lowest site's energy at 0 K, while a measurement is made hot, and averages over many sites.", "clean_boundary": {"method": "r²SCAN", "crystal": "fcc", "sigma": 3, "disorientation_deg": 60.0, "excess_volume_A": 0.0, "work_of_separation_J_m2": 4.87, "roomiest_hole_radius_A": 1.93, "roomiest_hole_radius_in_the_bulk_A": 1.92, "repeat_in_coincidence_cells": 1, "found_by": "A search of 3,887 trials on interatomic potentials, ranked by the learned PET-MAD, varied the grains' slide, the boundary's number of atoms and its repeat, at the crystal's composition. r²SCAN relaxed the lowest candidates, and this is the lowest of those that ended soundly, or the simplest that ties with it."}, "in_the_perfect_crystal": [{"form": "in place of Ir", "r²SCAN": {"site_without_the_guest": {"neighbours": "12 Ir at a mean 2.72 Å", "Voronoi_volume_A3": 14.2}, "guest_to_neighbours_A": {"Ir": [2.7, 2.7, 2.7, 2.7, 2.7, 2.7, 2.7, 2.7, 2.7, 2.7, 2.7, 2.7]}, "guest_Voronoi_volume_A3": 14.0, "largest_move_of_the_host_A": 0.03, "guest_Bader_charge_e": 1.37}}], "at_the_boundary": [{"form": "in place of Ir, 2.2 Å from the plane", "such_places_per_nm2": 31.24, "r²SCAN": {"site_without_the_guest": {"neighbours": "12 Ir at a mean 2.72 Å", "Voronoi_volume_A3": 14.2}, "guest_to_neighbours_A": {"Ir": [2.7, 2.7, 2.7, 2.7, 2.7, 2.7, 2.7, 2.7, 2.7, 2.72, 2.72, 2.72]}, "guest_Voronoi_volume_A3": 14.0, "largest_move_of_the_host_A": 0.02, "guest_Bader_charge_e": 1.37, "segregation_energy_eV": -0.08}}, {"form": "in place of Ir, on the plane", "such_places_per_nm2": 15.62, "r²SCAN": {"site_without_the_guest": {"neighbours": "12 Ir at a mean 2.73 Å", "Voronoi_volume_A3": 14.3}, "guest_to_neighbours_A": {"Ir": [2.69, 2.7, 2.7, 2.7, 2.7, 2.7, 2.71, 2.71, 2.71, 2.71, 2.71, 2.71]}, "guest_Voronoi_volume_A3": 14.0, "largest_move_of_the_host_A": 0.03, "guest_Bader_charge_e": 1.35, "segregation_energy_eV": -0.06}}], "lowest_form": {"segregation_energy_eV": {"r²SCAN": -0.08, "PBEsol": -0.08, "RPBE": -0.07}, "agreement": "The methods agree on the sign. In r²SCAN, PBEsol and RPBE the boundary binds the guest. They span 0.01 eV, or 12% of the largest."}, "cohesion": {"method": "The cell is parted at the weakest cut that was found for the clean boundary (others may be as weak) by 13 Å of vacuum, with a dipole correction, and relaxed. The change in the work of separation is the guest's energy on the faces less that in its lowest form at the boundary (Rice and Wang's measure), so a positive one strengthens it and a negative one embrittles it. This is ideal brittle parting, with no plasticity, and it matters only as far as the guest gathers there. r²SCAN relaxed 1 of the potential's forms on the faces.", "lab_check": "This sort passed its lab check, of the sign of a guest's effect on cohesion in metals. Most of those measurements are loose, and the size of the change is unchecked.", "with_the_guest_in_its_lowest_form_on_or_just_under_either_face": {"form": "in place of Ir, 2.1 Å beneath the outermost plane of a face", "r²SCAN": {"site_without_the_guest": {"neighbours": "12 Ir at a mean 2.70 Å", "Voronoi_volume_A3": 14.0}, "guest_to_neighbours_A": {"Ir": [2.62, 2.62, 2.62, 2.69, 2.69, 2.69, 2.69, 2.69, 2.69, 2.75, 2.76, 2.76]}, "guest_Voronoi_volume_A3": 13.8, "largest_move_of_the_host_A": 0.03, "guest_Bader_charge_e": 1.43, "change_in_work_function_eV": -0.06, "segregation_energy_eV": -0.36}, "change_in_work_of_separation_eV_per_guest": {"r²SCAN": -0.28, "PBEsol": -0.24, "RPBE": -0.25}, "at_this_coverage": {"r²SCAN": {"J_m2": -0.06, "percent_of_the_clean_work": -1.2}}, "agreement": "The methods agree on the sign. In r²SCAN, PBEsol and RPBE it lowers the work of separation of the boundary. They span 0.04 eV, or 14% of the largest."}, "with_the_guest_left_where_that_cut_finds_it": "the same form"}, "structure": {"about": "The lowest form at the boundary, relaxed in r²SCAN, in Å, from the guest outwards. The boundary is normal to z.", "cell": [[8.156, -4.709, 0.0], [8.156, 4.709, 0.0], [0.0, 0.0, 26.646]], "atoms": "W 0.00 0.00 0.00; Ir 1.35 -2.33 -0.03; Ir 2.70 0.00 -0.03; Ir 1.35 2.33 -0.03; Ir -1.35 -2.33 -0.03; Ir -1.35 2.34 -0.03; Ir -2.70 0.00 -0.03; Ir 1.37 -0.79 2.19; Ir 0.00 1.58 2.19; Ir -1.37 -0.79 2.19; Ir 1.35 0.78 -2.23; Ir 0.00 -1.56 -2.23; Ir -1.35 0.78 -2.23; Ir -2.72 1.57 2.20; Ir 2.72 1.57 2.20; Ir 0.00 -3.14 2.20; Ir 2.72 -1.57 -2.24; Ir 0.00 3.14 -2.24; Ir -2.72 -1.57 -2.24; Ir 0.00 0.00 4.42; Ir -4.08 -0.79 2.20; Ir 4.08 -0.78 2.20; Ir 4.08 2.35 -0.03; Ir 0.00 -4.71 -0.03; Ir 4.08 -2.35 -0.03; Ir 2.72 3.14 -2.24; Ir -1.36 -3.92 -2.24; Ir 4.08 0.79 -2.24; Ir 1.36 -3.92 -2.24; Ir -4.08 0.79 -2.24; Ir 0.00 1.57 -4.46; Ir -1.36 -0.78 -4.46; Ir 1.36 -0.78 -4.46; Ir 2.72 0.01 4.43; Ir 1.35 -2.36 4.43; Ir -1.36 2.35 4.43; Ir -2.72 0.01 4.43; Ir 1.36 2.35 4.43; Ir -1.36 -2.36 4.43; Ir 5.44 0.00 -0.03; Ir -5.44 0.00 -0.03; Ir 0.00 -3.15 -4.48; Ir 2.73 1.58 -4.48; Ir -2.73 1.58 -4.48; Ir -5.44 1.57 2.20; Ir 5.44 1.57 2.20; Ir 5.44 -1.57 -2.24; Ir 4.07 -0.78 -4.46; Ir 2.71 -3.14 -4.46; Ir 1.36 3.92 -4.46; Ir -2.72 -3.14 -4.46; Ir -1.36 3.92 -4.46; Ir -4.08 -0.78 -4.46; Ir 0.00 4.71 4.43; Ir -4.08 -2.35 4.43; Ir 4.08 -2.35 4.43; Ir 0.00 0.00 -6.68; Ir 0.00 -1.57 6.64; Ir 1.36 0.79 6.64; Ir -1.36 0.79 6.64; Ir 5.44 0.00 4.43; Ir -5.44 0.00 4.43; Ir -6.80 -0.78 2.20; Ir 6.80 -0.78 2.20; Ir 1.36 -2.35 -6.69; Ir 2.72 0.00 -6.69; Ir 1.36 2.36 -6.69; Ir -1.36 -2.35 -6.69; Ir -2.72 0.00 -6.69; Ir -1.36 2.36 -6.69; Ir 2.72 -1.57 6.64; Ir 0.00 3.14 6.64; Ir -2.72 -1.57 6.64; Ir 4.08 0.79 6.64; Ir 1.36 -3.93 6.64; Ir -4.08 0.79 6.64; Ir 4.08 -2.35 -6.69; Ir -4.08 -2.35 -6.69; Ir 5.44 0.00 -6.69; Ir -5.44 0.00 -6.69; Ir 5.43 -1.57 6.64; Ir -5.44 -1.57 6.64; Ir 1.36 -0.78 8.86; Ir 0.00 1.57 8.86; Ir -1.36 -0.78 8.86; Ir -1.36 0.79 -8.90; Ir 0.00 -1.57 -8.90; Ir 1.36 0.78 -8.90; Ir 2.72 1.57 8.86; Ir 0.00 -3.14 8.86; Ir -2.72 1.57 8.86; Ir 2.72 -1.57 -8.89; Ir -2.72 -1.57 -8.89; Ir 0.00 3.14 -8.89; Ir 6.80 0.78 6.64; Ir 4.08 -0.78 8.86; Ir 2.72 -3.14 8.86; Ir -4.08 -0.78 8.86; Ir 4.08 0.79 -8.90; Ir 1.36 -3.92 -8.90; Ir -4.08 0.79 -8.90; Ir 5.44 1.57 8.86; Ir 5.44 -1.57 -8.90; Ir -5.44 -1.57 -8.90; Ir 8.15 0.00 -6.69; Ir 0.00 0.00 11.08; Ir 6.80 -0.78 8.86; Ir -6.80 -0.78 8.86; Ir 6.80 0.78 -8.90; Ir 1.36 -0.78 -11.12; Ir -1.36 -0.78 -11.12; Ir 0.00 1.57 -11.12; Ir 2.72 0.00 11.08; Ir 1.36 -2.35 11.08; Ir 1.36 2.35 11.08; Ir -1.36 -2.35 11.08; Ir -1.36 2.35 11.08; Ir -2.72 0.00 11.08; Ir 0.00 -3.14 -11.12; Ir 2.72 1.57 -11.12; Ir -2.72 1.57 -11.12; Ir 4.08 -0.78 -11.12; Ir 2.72 -3.14 -11.12; Ir -2.72 -3.14 -11.12; Ir 1.36 3.93 -11.12; Ir -4.08 -0.78 -11.12; Ir 4.08 -2.35 11.08; Ir 4.08 2.35 11.08; Ir 0.00 -4.71 11.08; Ir 5.44 0.00 11.08; Ir -5.44 0.00 11.08; Ir 6.79 -0.78 -11.12; Ir 0.00 -1.57 13.29; Ir 1.36 0.79 13.29; Ir -1.36 0.79 13.29; Ir 2.72 -1.57 13.29; Ir -2.72 -1.57 13.29; Ir 0.00 3.14 13.29; Ir 4.08 0.79 13.29; Ir 1.36 -3.92 13.29; Ir 2.72 3.14 13.29; Ir -1.36 -3.92 13.29; Ir -4.08 0.79 13.29; Ir 5.44 -1.57 13.29"}, "run_times": ["relaxations with the learned potential PET-MAD, which propose the guest's sites, 3 runs (108 to 144 atoms): 122 to 220 s each on 16 vCPUs (AMD EPYC, Intel Xeon).", "r²SCAN relaxation, 4 runs (108 to 109 atoms): 135 to 548 s each on 8 vCPUs (AMD EPYC).", "r²SCAN single point, with a search for lower electronic states, in the DFT code, 4 runs (108 to 144 atoms): 302 to 1,859 s each on 16 vCPUs (AMD EPYC, Intel Xeon 6975P-C).", "r²SCAN single point, with a search for lower electronic states, in the DFT code, 2 runs (108 to 144 atoms): 51 to 127 s each on one H100.", "PBEsol stresses of the perfect crystal, for its lattice, in the DFT code (1 atoms): 5 s on 16 vCPUs (AMD EPYC).", "PBEsol single point, with a search for lower electronic states, in the DFT code, 2 runs (108 atoms): 139 to 269 s each on 8 vCPUs (AMD EPYC).", "RPBE stresses of the perfect crystal, for its lattice, in the DFT code (1 atoms): 5 s on 16 vCPUs (AMD EPYC).", "RPBE single point, with a search for lower electronic states, in the DFT code, 2 runs (108 atoms): 145 to 273 s each on 8 vCPUs (AMD EPYC).", "r²SCAN relaxation, 7 runs (144 atoms): 202 to 664 s each on 16 vCPUs (AMD EPYC, Intel Xeon, Intel Xeon 6975P-C).", "PBEsol single point, with a search for lower electronic states, in the DFT code, 2 runs (144 atoms): 480 to 900 s each on 16 vCPUs (AMD EPYC, Intel Xeon).", "PBEsol single point, with a search for lower electronic states, in the DFT code, 2 runs (144 atoms): 25 to 39 s each on one H200.", "RPBE single point, with a search for lower electronic states, in the DFT code, 2 runs (144 atoms): 1,424 to 1,511 s each on 16 vCPUs (Intel Xeon).", "RPBE single point, with a search for lower electronic states, in the DFT code, 2 runs (144 atoms): 25 to 37 s each on one H200.", "r²SCAN single point, with a search for lower electronic states, in the DFT code (144 atoms): 113 s on one H200."]}